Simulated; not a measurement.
{"title": "H dissolved in IrAl, between its sites and at its vacancies", "series": ["H in intermetallic compounds, at vacancies", "H in intermetallic compounds, between the sites", "Light impurities in IrAl, at Al vacancies", "Light impurities in IrAl, at Ir vacancies", "Light impurities in IrAl, between the sites"], "method": "Plane-wave PAW DFT in VASP 6.6.1, in a neutral periodic cell of the ideal crystal, of fixed size, with no spin–orbit coupling. The supercells have no spin, though PBEsol tested the guest's main structures for a moment. The learned potentials PET-OMat-S 1.0 and PET-MAD-S 1.6 proposed structures and shaped the optimiser's steps, and give none of the values. r²SCAN relaxed them with quicker settings: a coarse 2×2×2 k-mesh, a smearing of 0.2 eV, a cutoff of 400 eV, and softer PAW datasets, some with fewer semicore shells. Those also gave the guest's force constants, by central differences with the host held still. Its final energies are single points at 500 eV, with the recommended or harder datasets, on a 5×5×5 mesh in the coarse mesh's density (Harris's energy), extrapolated from a smearing of 0.1 eV to none. For those each structure was given any symmetry that it had within 0.1 Å, and stretched to those datasets' lattice, which was relaxed at 800 eV. r²SCAN+rVV10, PBEsol and RPBE gave single points at those structures on the coarse mesh, stretched to each one's own lattice (for r²SCAN+rVV10 only to first order, by the pressure), and take r²SCAN's correction for the mesh and its force constants. Each relaxed its own gases and elements.", "search": "Each potential relaxed the guest from starts all over the crystal and within 2.8 Å of each vacancy, and shook the lowest forms. Forms with a neighbour of another element in the vacancy, and the guest at that neighbour's site, were also sought. r²SCAN screened the unlike low ones by single points, and relaxed the likeliest. A lower form can be missed, and the guest meets no other defect or guest. Twenty random cases were searched again, harder and from another seed but with the same potentials. They gave no lower interstitial, and one trap that was 0.04 eV lower. ", "definitions": "A solution energy is that of putting one guest atom in the crystal, in the lowest form found, and is positive where that costs energy. It's static unless it has the zero-point energies, of the guest and the gas alone. At a vacancy the guest may take the empty site or lie beside it, and the removed atom joins its own pure element (face-centred cubic Al; face-centred cubic Ir), so those energies are lower in a crystal that is poor in that element, and the sites are not for one equilibrium. A binding energy is that gained when an interstitial guest meets a vacancy that is already there. A solubility is the guests per host atom in equilibrium with 1 bar of each named gas, for an ideal gas and guests that don't meet. Above about −2 it only says how far the guest's activity must fall for the solution to be dilute, and any compound that the guest forms with the host would cap it. Values at a temperature count the guest's own harmonic vibrations and its equivalent places, but not the host's vibrations, expansion, melting or changes of phase, which can be worth a decade or two. A relaxation volume is the defect's swelling of the crystal at a fixed shape: the rise in the cell's pressure times its volume, over the bulk modulus for an even scaling of the perfect crystal. A free crystal's can differ much where the crystal is anisotropic or its atoms shift under pressure, and a small one even in sign. The strain energy is roughly what the even swelling would release, and hasn't been taken off.", "known_errors": "We found no sound measurement for this sort of guest and host, so these values are unchecked. In tests, a still finer mesh moved solution and binding energies by up to 0.07 eV (6%) in eight cases, harder datasets at 600 eV by up to 0.04 eV (1%) in six, and a self-consistent density moved five solution energies by up to 0.03 eV (1%). Seventeen metals' vacancies were within 3% of a second program's. The fine mesh's own correction can be 0.6 eV (20 to 60%), so the other methods, which borrow it, aren't wholly independent. The cell's size wasn't tested. Relaxation volumes come from the coarse mesh, and were up to 12% off for five interstitials, and probably about 20% for copper's vacancy, though one doubtful test gave 50%.", "doubts": ["Some of these results are doubtful; see the notes after them."], "host": {"name": "IrAl", "structure": "CsCl type", "space_group": "Pm-3m (221)", "r²SCAN lattice constants, Å": [2.994, 2.994, 2.994], "r²SCAN bulk modulus, under a uniform stretch with no relaxation, GPa": 253, "supercell": "108 sites, about 13 Å or more from their images", "formation energy, eV per atom": {"r²SCAN": -1.07, "r²SCAN+rVV10": -1.06, "PBEsol": -0.94, "RPBE": -0.94}, "r²SCAN mean Bader charges, e": {"Ir": -2.25, "Al": 2.25}}, "forms": {"as an interstitial": {"solution energy, eV": {"from H₂ gas": {"static": {"r²SCAN": 1.71, "r²SCAN+rVV10": 1.69, "PBEsol": 1.4, "RPBE": 1.62}, "with zero-point energies": {"r²SCAN": 1.77, "r²SCAN+rVV10": 1.75, "PBEsol": 1.47, "RPBE": 1.68}}}, "agreement": "r²SCAN, r²SCAN+rVV10, PBEsol and RPBE put the static solution energy from H₂ gas from 1.40 to 1.71 eV, a spread of 18% of r²SCAN's value.", "log₁₀ of the solubility in this form": {"under H₂": {"100 °C": {"r²SCAN": -26.4, "r²SCAN+rVV10": -26.2, "PBEsol": -22.4, "RPBE": -25.3}, "400 °C": {"r²SCAN": -16.1, "r²SCAN+rVV10": -16.0, "PBEsol": -13.9, "RPBE": -15.5}, "800 °C": {"r²SCAN": -11.3, "r²SCAN+rVV10": -11.2, "PBEsol": -9.9, "RPBE": -10.9}}}, "r²SCAN's lowest form": {"form": "The guest lies 1.5 Å from the nearest site, which is one of Ir.", "guest's nearest atoms' distances, Å": {"Ir": [1.69, 1.69], "Al": [2.12, 2.12, 2.12, 2.12]}, "guest's Bader charge, e": -0.28, "guest's Bader volume, Å³": 3.2, "quanta of the guest's vibrations, meV": [86, 86, 218], "relaxation volume, Å³": 4.9, "strain energy of the fixed cell, eV": 0.01, "atoms around the guest (x y z from it, Å)": "Ir 0.00 -1.69 0.00; Ir 0.00 1.69 0.00; Al -1.50 0.00 1.50; Al 1.50 0.00 -1.50; Al -1.50 0.00 -1.50; Al 1.50 0.00 1.50; Ir -2.98 1.51 0.00; Ir 0.00 1.51 2.98; Ir -2.98 -1.51 0.00; Ir 0.00 -1.51 2.98; Ir 0.00 1.51 -2.98; Ir 2.98 1.51 0.00; Ir 0.00 -1.51 -2.98; Ir 2.98 -1.51 0.00"}}, "at the Al vacancy": {"lone vacancy's formation energy, eV": {"r²SCAN": 1.42, "r²SCAN+rVV10": 1.49, "PBEsol": 1.56, "RPBE": 1.27}, "solution energy, with the making of the vacancy, eV": {"from H₂ gas": {"static": {"r²SCAN": 2.12, "r²SCAN+rVV10": 2.15, "PBEsol": 2.0, "RPBE": 2.05}, "with zero-point energies": {"r²SCAN": 2.16, "r²SCAN+rVV10": 2.19, "PBEsol": 2.04, "RPBE": 2.1}}}, "binding energy, eV": {"static": {"r²SCAN": 1.01, "r²SCAN+rVV10": 1.04, "PBEsol": 0.97, "RPBE": 0.84}, "with zero-point energies": {"r²SCAN": 1.02, "r²SCAN+rVV10": 1.05, "PBEsol": 0.99, "RPBE": 0.86}}, "agreement": "r²SCAN, r²SCAN+rVV10, PBEsol and RPBE put the static binding energy from 0.84 to 1.04 eV, a spread of 20% of r²SCAN's value.", "log₁₀ of the vacancies per host atom that would trap half of the guests": {"100 °C": {"r²SCAN": -14.8, "r²SCAN+rVV10": -15.2, "PBEsol": -14.3, "RPBE": -12.6}, "400 °C": {"r²SCAN": -8.7, "r²SCAN+rVV10": -8.9, "PBEsol": -8.4, "RPBE": -7.4}, "800 °C": {"r²SCAN": -5.8, "r²SCAN+rVV10": -6.0, "PBEsol": -5.7, "RPBE": -5.0}}, "in r²SCAN": {"form": "The guest lies 1.18 Å from the nearest site, which is one of Al. Site with no atom of its own within 0.7 Å: Al (1.2 Å from the guest).", "guest's nearest atoms' distances, Å": {"Ir": [1.75, 1.75]}, "guest's Bader charge, e": -0.07, "guest's Bader volume, Å³": 3.6, "quanta of the guest's vibrations, meV": [45, 154, 158], "relaxation volume, Å³": -4.9, "strain energy of the fixed cell, eV": 0.01, "atoms around the guest (x y z from it, Å)": "Ir 0.64 1.50 0.64; Ir 0.64 -1.50 0.64; Al -0.86 0.00 2.15; Al 2.15 0.00 -0.86; Ir 0.68 -1.51 -2.34; Ir -2.34 1.51 0.68; Ir -2.34 -1.51 0.68; Ir 0.68 1.51 -2.34; Al 2.16 0.00 2.16; Al -0.85 -2.95 -0.85; Al -0.85 2.95 -0.85"}}, "at the Ir vacancy": {"lone vacancy's formation energy, eV": {"r²SCAN": 0.67, "r²SCAN+rVV10": 0.73, "PBEsol": 0.66, "RPBE": 0.59}, "solution energy, with the making of the vacancy, eV": {"from H₂ gas": {"static": {"r²SCAN": 1.4, "r²SCAN+rVV10": 1.43, "PBEsol": 1.19, "RPBE": 1.4}, "with zero-point energies": {"r²SCAN": 1.48, "r²SCAN+rVV10": 1.51, "PBEsol": 1.27, "RPBE": 1.48}}}, "binding energy, eV": {"static": {"r²SCAN": 0.97, "r²SCAN+rVV10": 0.99, "PBEsol": 0.87, "RPBE": 0.82}, "with zero-point energies": {"r²SCAN": 0.95, "r²SCAN+rVV10": 0.97, "PBEsol": 0.85, "RPBE": 0.8}}, "agreement": "r²SCAN, r²SCAN+rVV10, PBEsol and RPBE put the static binding energy from 0.82 to 0.99 eV, a spread of 18% of r²SCAN's value.", "log₁₀ of the vacancies per host atom that would trap half of the guests": {"100 °C": {"r²SCAN": -13.5, "r²SCAN+rVV10": -13.7, "PBEsol": -12.1, "RPBE": -11.4}, "400 °C": {"r²SCAN": -7.7, "r²SCAN+rVV10": -7.8, "PBEsol": -6.9, "RPBE": -6.5}, "800 °C": {"r²SCAN": -5.0, "r²SCAN+rVV10": -5.1, "PBEsol": -4.5, "RPBE": -4.3}}, "in r²SCAN": {"form": "The guest lies 1.35 Å from the nearest site, which is one of Ir. Site with no atom of its own within 0.7 Å: Ir (1.3 Å from the guest).", "guest's nearest atoms' distances, Å": {"Ir": [1.65], "Al": [2.11, 2.11, 2.11, 2.11]}, "guest's Bader charge, e": -0.42, "guest's Bader volume, Å³": 5.2, "quanta of the guest's vibrations, meV": [98, 98, 235], "relaxation volume, Å³": -3.3, "strain energy of the fixed cell, eV": 0.01, "atoms around the guest (x y z from it, Å)": "Ir 0.00 0.00 -1.65; Al -1.49 -1.49 -0.09; Al 1.49 1.49 -0.09; Al -1.49 1.49 -0.09; Al 1.49 -1.49 -0.09; Ir -3.02 0.00 1.34; Ir 0.00 -3.02 1.34; Ir 3.02 0.00 1.34; Ir 0.00 3.02 1.34; Al -1.41 1.41 2.75; Al 1.41 -1.41 2.75; Al -1.41 -1.41 2.75; Al 1.41 1.41 2.75; Ir -2.99 0.00 -1.65; Ir 0.00 -2.99 -1.65; Ir 2.99 0.00 -1.65; Ir 0.00 2.99 -1.65"}}}, "notes_on_the_results": {"doubts": ["In r²SCAN, vacancies of all its elements, in the crystal's own proportions, cost only -0.02 eV each. So the real crystal is probably full of them, and the ideal one may describe it poorly."]}, "run_times": ["a perfect crystal, relaxed in r²SCAN in VASP, 4 runs (1 to 2 atoms): 28 to 86 s each on 32 vCPUs (AMD EPYC, Intel Xeon).", "a perfect crystal, relaxed in PBEsol in VASP, 3 runs (1 to 2 atoms): 27 to 42 s each on 32 vCPUs (AMD EPYC).", "a perfect crystal, relaxed in RPBE in VASP, 3 runs (1 to 2 atoms): 27 to 52 s each on 32 vCPUs (AMD EPYC).", "a perfect crystal, relaxed in r²SCAN+rVV10 in VASP, 3 runs (1 to 2 atoms): 52 to 92 s each on 32 vCPUs (AMD EPYC, Intel Xeon).", "a reference gas, relaxed in r²SCAN in VASP, with its vibrations (2 atoms): 197 s on 16 vCPUs (AMD EPYC).", "a reference gas, relaxed in PBEsol in VASP, with its vibrations (2 atoms): 195 s on 16 vCPUs (AMD EPYC).", "a reference gas, relaxed in RPBE in VASP, with its vibrations (2 atoms): 90 s on 16 vCPUs (AMD EPYC).", "a reference gas, relaxed in r²SCAN+rVV10 in VASP, with its vibrations (2 atoms): 550 s on 16 vCPUs (AMD EPYC).", "single points in r²SCAN and r²SCAN+rVV10 in VASP, with Bader charges by critic2, and r²SCAN's levels on the fine mesh, 7 runs (107 to 109 atoms): 1,416 to 2,725 s each on 32 vCPUs (AMD EPYC, Intel Xeon).", "a PBEsol single point in VASP, on the coarse mesh, 7 runs (107 to 109 atoms): 429 to 609 s each on 16 vCPUs (AMD EPYC, Intel Xeon).", "a RPBE single point in VASP, on the coarse mesh, 7 runs (107 to 109 atoms): 338 to 748 s each on 16 vCPUs (AMD EPYC, Intel Xeon).", "a search for forms and paths with the learned potential PET-OMat-S 1.0, which only proposes structures (109 atoms): 453 s on 8 vCPUs (AMD EPYC).", "a search for forms and paths with the learned potential PET-MAD-S 1.6, which only proposes structures (109 atoms): 313 s on 8 vCPUs (AMD EPYC).", "the choice of the next runs, with any further paths from the learned potential PET-OMat-S 1.0, 3 runs: 2 to 3 s each on 4 vCPUs (AMD EPYC).", "a r²SCAN single point in VASP, to screen a proposed structure, 7 runs (107 to 109 atoms): 430 to 716 s each on 16 vCPUs (AMD EPYC).", "a r²SCAN relaxation in VASP, with the guest's force constants, 3 runs (108 to 109 atoms): 1,278 to 2,382 s each on 32 vCPUs (AMD EPYC, Intel Xeon).", "a r²SCAN search for a saddle in VASP, with the guest's force constants and a descent to its ends (109 atoms): 2,803 s on 32 vCPUs (AMD EPYC).", "PBEsol single points in VASP, with and without spin, 4 runs (108 to 109 atoms): 779 to 1,776 s each on 16 vCPUs (AMD EPYC, Intel Xeon).", "a search for single sites' forms with the learned potential PET-MAD-S 1.6, which only proposes structures, 2 runs (107 atoms): 294 to 433 s each on 4 vCPUs (AMD EPYC).", "a search for single sites' forms with the learned potential PET-OMat-S 1.0, which only proposes structures, 2 runs (107 atoms): 166 to 245 s each on 4 vCPUs (AMD EPYC).", "a r²SCAN relaxation in VASP, 2 runs (107 atoms): 640 to 984 s each on 32 vCPUs (AMD EPYC).", "a search for the guest's forms at a vacancy with the learned potential PET-OMat-S 1.0, which only proposes structures, 4 runs (108 atoms): 114 to 164 s each on 8 vCPUs (AMD EPYC).", "a search for the guest's forms at a vacancy with the learned potential PET-MAD-S 1.6, which only proposes structures, 2 runs (108 atoms): 141 to 184 s each on 8 vCPUs (AMD EPYC, Intel Xeon)."]}